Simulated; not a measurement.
{"title": "Ordered monolayers of R–SiMe₂(NMe₂) (R = octadecyl) on hydroxylated α-Al₂O₃(0001), with 15.3 bridging OH per nm²", "method": "Plane-wave PAW DFT in VASP 6.6.1, at 0 K with no vibrations. rev-vdW-DF2 relaxed the structures, and r²SCAN+rVV10, optB88-vdW and BEEF-vdW are single points on those. The three vdW-DFs use VASP's recommended PAW datasets at 500 eV, and r²SCAN+rVV10 harder ones at 600 eV. The single points have real-space projectors, a dipole correction and on a metal a finer mesh of k-points than the relaxations. Smearing is Gaussian, of 0.15 eV on a metal and otherwise 0.03, and energies are extrapolated to none. At each density, rigid molecules with extended chains were packed from random starts, the learned potential PET-MAD-S with D3 relaxed and varied the best of those, and DFT relaxed the lowest few. The free molecule is the lowest of up to four conformers, with its chain extended.", "known_errors": "This kind of calculation missed our marks against measured monolayers, each of which was compared at its measured density, or else at the one with the lowest energy per molecule. For 33 layers the change of work function was off by 0.5 to 0.6 eV (69 to 87%, by the functional), mostly too negative, which is about as poor as guessing one value. Only 8 of those were measured from a clean face, and there rev-vdW-DF2 was off by 0.4 eV (56%). The tilts of 22 were off by 23° (109%), mostly too large. The thicknesses of 13 were off by 18%, and the densities of 18 by 19%, both mostly too small. The energies are unchecked. A second, harder search of 55 random layers found a packing over 0.1 eV lower for 3 of them, by up to 0.3 eV (16%). It moved their changes of work function, which depend strongly on the packing, by about 0.14 eV (12%) on average, and by up to 1.6 eV. Finer k-points moved 16 layers' energies by at most 0.02 eV (0.3% on average). The layer is a perfect crystal with at most three molecules in its cell, on a flat face. So small a cell can space the heads unevenly, which overstates a layer's crowding. A real layer has disordered chains, domains and pinholes, and may rebuild the face, as thiolates do on Cu, Ag and Au by binding adatoms. The search started from the stated form of the head, with acidic protons free to move, so another form may be lower. No barrier to forming the layer, or to its falling apart, was calculated. The energies leave out the entropy that a gas loses on binding, and any solvent, so they don't by themselves say which density forms. ", "face": {"name": "hydroxylated α-Al₂O₃(0001), with 15.3 bridging OH per nm²", "made": "The slab was cut from the bulk crystal, with 4 Al–O₃–Al layers, of which the lowest is held. Each outer Al was replaced by three H. Its back is bare and relaxed. It keeps the lattice constants of r²SCAN+rVV10, and was relaxed again in each layer's own cell."}, "molecule": {"formula": "C₂₂H₄₉NSi", "smiles": "CN(C)[Si](C)(C)CCCCCCCCCCCCCCCCCC", "R": "octadecyl"}, "equation": "O–H* + R–SiMe₂(NMe₂) → O–SiMe₂R* + HNMe₂", "notation": "* marks what is on the face, and a negative energy is downhill from the clean face and the gas. A tilt is from the face's normal, and the thickness runs from the clean face's highest atom to each molecule's highest, both other than H, and is averaged over the cell's molecules. The change of work function is that of the vacuum level over the face, against that under the slab. It leaves out band bending.", "layers": [{"molecules_per_nm²": 3.41, "area_per_molecule_Å²": 29.3, "molecules_in_the_cell": 2, "k_points": "3×3", "energy_of_the_equation_per_molecule_eV": {"rev-vdW-DF2": -0.74, "r²SCAN+rVV10": -0.83, "optB88-vdW": -1.42, "BEEF-vdW": -0.03}, "energy_per_area_in_rev-vdW-DF2_eV_per_nm²": -2.5, "change_of_work_function_eV": {"rev-vdW-DF2": 0.51, "r²SCAN+rVV10": 0.57, "optB88-vdW": 0.52, "BEEF-vdW": 0.54}, "tilt_of_each_tail_degrees": [49, 51], "thickness_Å": 17.6, "gauche_bonds_within_the_cell's_tails": 0, "each_molecule's_bonds_to_the_face_Å": ["Si–O 1.68", "Si–O 1.68"], "packings_relaxed_with_the_potential": 80, "DFT's_other_packings_above_it_eV_per_molecule": [0.0, 0.01]}, {"molecules_per_nm²": 2.56, "area_per_molecule_Å²": 39.1, "molecules_in_the_cell": 2, "k_points": "2×2", "energy_of_the_equation_per_molecule_eV": {"rev-vdW-DF2": -1.6, "r²SCAN+rVV10": -1.63, "optB88-vdW": -2.29, "BEEF-vdW": -1.17}, "energy_per_area_in_rev-vdW-DF2_eV_per_nm²": -4.1, "change_of_work_function_eV": {"rev-vdW-DF2": 0.36, "r²SCAN+rVV10": 0.41, "optB88-vdW": 0.36, "BEEF-vdW": 0.4}, "tilt_of_each_tail_degrees": [59, 61], "thickness_Å": 14.3, "gauche_bonds_within_the_cell's_tails": 0, "each_molecule's_bonds_to_the_face_Å": ["Si–O 1.68", "Si–O 1.67"], "packings_relaxed_with_the_potential": 80, "DFT's_other_packings_above_it_eV_per_molecule": [0.06, 0.11]}, {"molecules_per_nm²": 2.04, "area_per_molecule_Å²": 48.9, "molecules_in_the_cell": 2, "k_points": "2×2", "energy_of_the_equation_per_molecule_eV": {"rev-vdW-DF2": -1.54, "r²SCAN+rVV10": -1.55, "optB88-vdW": -2.22, "BEEF-vdW": -1.2}, "energy_per_area_in_rev-vdW-DF2_eV_per_nm²": -3.1, "change_of_work_function_eV": {"rev-vdW-DF2": 0.34, "r²SCAN+rVV10": 0.39, "optB88-vdW": 0.35, "BEEF-vdW": 0.37}, "tilt_of_each_tail_degrees": [68, 64], "thickness_Å": 11.8, "gauche_bonds_within_the_cell's_tails": 0, "each_molecule's_bonds_to_the_face_Å": ["Si–O 1.67", "Si–O 1.69"], "packings_relaxed_with_the_potential": 80, "DFT's_other_packings_above_it_eV_per_molecule": [0.07, 0.09]}], "between_the_densities": {"molecules_per_nm²_with_the_lowest_energy_per_molecule": {"rev-vdW-DF2": 2.56, "r²SCAN+rVV10": 2.56, "optB88-vdW": 2.56, "BEEF-vdW": 2.04}, "one_density_is_within_0.05_eV_of_the_lowest_in_every_method": true, "energy_of_each_added_molecule_eV": {"from 2.04 to 2.56 per nm²": {"rev-vdW-DF2": -1.9, "r²SCAN+rVV10": -1.9, "optB88-vdW": -2.6, "BEEF-vdW": -1.1}, "from 2.56 to 3.41 per nm²": {"rev-vdW-DF2": 1.9, "r²SCAN+rVV10": 1.6, "optB88-vdW": 1.2, "BEEF-vdW": 3.4}}, "note": "An added molecule's energy is a small difference between two layers, which magnifies their errors several times."}, "structure_of_one_layer": {"molecules_per_nm²": 2.56, "cell_Å": [[-8.983, 3.112, 0.0], [-2.695, -7.779, 0.0], [0.0, 0.0, 54.0]], "atoms_Å": ["Al -8.08 -1.56 1.00 held", "O -5.17 -2.52 1.14 held", "O -4.21 -0.10 1.14 held", "O -6.79 -0.49 1.14 held", "Al -7.19 1.04 2.00 held", "Al -5.39 -1.04 2.30", "O -7.48 2.48 3.30", "O -8.30 0.07 3.31", "O -5.79 0.55 3.30", "Al -8.09 -1.56 4.19", "Al -7.19 1.03 4.65", "O -8.73 1.67 5.54", "O -6.96 -0.61 5.54", "O -5.88 2.04 5.47", "Al -5.38 -1.02 6.47", "Al -7.20 -6.19 6.75", "O -5.67 0.48 7.61", "H -5.40 0.26 8.51", "O -6.62 -1.96 7.90", "O -4.01 -1.55 7.67", "H -3.28 -0.88 7.68", "Al -3.59 -3.11 1.00 held", "O -9.66 -0.97 1.14 held", "O -8.71 1.45 1.14 held", "O -2.29 -2.04 1.14 held", "Al -2.69 -0.52 2.00 held", "Al -0.90 -2.59 2.30", "O -2.98 0.93 3.29", "O -3.81 -1.49 3.30", "O -1.30 -1.00 3.30", "Al -3.59 -3.11 4.17", "Al -2.70 -0.51 4.64", "O -4.22 0.12 5.50", "O -2.47 -2.13 5.52", "O -1.39 0.47 5.52", "Al -9.87 0.50 6.45", "Al -2.73 -7.77 6.81", "O -1.09 -1.04 7.91", "O -2.07 -3.55 7.60", "H -1.92 -3.32 8.53", "O -8.51 -0.00 7.65", "H -7.75 0.63 7.64", "Al -4.49 1.56 1.00 held", "O -4.27 -7.19 1.14 held", "O -3.32 -4.77 1.14 held", "O -5.89 -5.15 1.14 held", "Al -6.29 -3.63 2.00 held", "Al -4.49 -5.70 2.30", "O -6.57 -2.18 3.30", "O -7.40 -4.60 3.29", "O -4.89 -4.10 3.30", "Al -4.49 1.55 4.17", "Al -6.28 -3.62 4.64", "O -7.79 -2.99 5.52", "O -6.07 -5.26 5.49", "O -5.00 -2.62 5.53", "Al -4.48 -5.70 6.42", "Al -3.61 -3.08 6.76", "O -4.76 -4.21 7.62", "H -4.44 -4.48 8.50", "O -5.66 -6.68 7.62", "H -5.53 -6.41 8.54", "O -3.08 -6.18 7.63", "H -2.30 -5.58 7.63", "Al 0.00 0.00 1.00 held", "O -8.76 -5.63 1.14 held", "O -7.81 -3.21 1.14 held", "O -10.38 -3.60 1.14 held", "Al -1.80 -5.19 2.00 held", "Al -8.98 -4.15 2.30", "O -2.07 -3.73 3.29", "O -2.92 -6.15 3.30", "O -9.38 -2.56 3.30", "Al -8.98 3.12 4.19", "Al -1.79 -5.19 4.64", "O -3.32 -4.53 5.48", "O -10.57 -3.72 5.48", "O -9.47 -1.08 5.50", "Al -8.99 -4.15 6.41", "Al -8.08 -1.55 6.81", "O -9.29 -2.66 7.60", "H -9.07 -2.92 8.51", "O -10.12 -5.13 7.57", "H -9.88 -5.05 8.51", "O -7.60 -4.67 7.66", "H -6.82 -4.07 7.67", "Si -6.56 -2.06 9.57", "C -5.87 -3.65 10.31", "C -8.29 -1.99 10.35", "C -5.58 -0.65 10.40", "C -5.40 -0.71 11.93", "C -4.94 0.65 12.45", "C -4.34 0.70 13.86", "C -3.81 2.10 14.16", "C -2.91 2.24 15.38", "C -2.35 3.66 15.50", "C -1.36 3.86 16.64", "C -0.80 5.29 16.69", "C 0.19 5.53 17.82", "C 0.73 6.95 17.86", "C 1.71 7.20 19.01", "C 2.24 8.63 19.06", "C 3.21 8.88 20.21", "C 3.71 10.33 20.25", "C 4.69 10.62 21.39", "C 5.19 12.06 21.38", "C 6.17 12.37 22.51", "H -4.78 -3.75 10.25", "H -6.35 -4.55 9.90", "H -6.12 -3.61 11.39", "H -8.95 -1.24 9.88", "H -8.17 -1.71 11.41", "H -8.80 -2.97 10.36", "H -6.08 0.31 10.18", "H -4.57 -0.60 9.95", "H -6.35 -1.00 12.44", "H -4.67 -1.49 12.19", "H -4.17 1.04 11.75", "H -5.78 1.37 12.38", "H -5.09 0.40 14.62", "H -3.52 -0.03 13.93", "H -4.67 2.81 14.25", "H -3.24 2.45 13.28", "H -3.46 1.98 16.31", "H -2.08 1.52 15.31", "H -1.85 3.92 14.54", "H -3.18 4.38 15.61", "H -0.52 3.15 16.54", "H -1.84 3.62 17.61", "H -1.64 6.01 16.78", "H -0.31 5.52 15.72", "H 1.03 4.81 17.73", "H -0.29 5.29 18.79", "H 1.23 7.19 16.90", "H -0.11 7.66 17.94", "H 2.56 6.49 18.92", "H 1.22 6.96 19.97", "H 1.39 9.33 19.14", "H 2.74 8.87 18.10", "H 2.72 8.63 21.17", "H 4.08 8.19 20.12", "H 4.19 10.57 19.29", "H 2.84 11.01 20.34", "H 4.20 10.41 22.36", "H 5.55 9.93 21.32", "H 4.33 12.75 21.44", "H 5.67 12.27 20.41", "H 6.54 13.41 22.45", "H 7.05 11.70 22.47", "H 5.70 12.24 23.50", "Si -1.03 -1.01 9.58", "C 0.68 -1.42 10.30", "C -2.21 -2.27 10.35", "C -1.50 0.64 10.38", "C -0.98 0.82 11.83", "C -0.29 2.18 12.04", "C 0.55 2.32 13.31", "C 1.15 3.72 13.43", "C 2.12 3.94 14.58", "C 2.69 5.36 14.59", "C 3.64 5.65 15.75", "C 4.17 7.08 15.75", "C 5.13 7.36 16.91", "C 5.65 8.80 16.94", "C 6.62 9.06 18.09", "C 7.15 10.50 18.13", "C 8.13 10.76 19.27", "C 8.64 12.20 19.29", "C 9.64 12.49 20.41", "C 10.12 13.94 20.41", "C 11.11 14.26 21.53", "H 1.17 -2.17 9.68", "H 0.57 -1.85 11.31", "H 1.34 -0.53 10.41", "H -3.21 -2.22 9.88", "H -2.33 -1.99 11.41", "H -1.87 -3.32 10.36", "H -2.60 0.78 10.36", "H -1.06 1.43 9.74", "H -1.80 0.71 12.56", "H -0.25 0.03 12.10", "H 0.38 2.35 11.17", "H -1.05 2.98 12.00", "H -0.07 2.09 14.20", "H 1.36 1.56 13.30", "H 0.32 4.46 13.50", "H 1.67 3.95 12.48", "H 1.62 3.74 15.55", "H 2.95 3.21 14.51", "H 3.22 5.54 13.63", "H 1.85 6.09 14.61", "H 4.49 4.94 15.71", "H 3.12 5.45 16.70", "H 3.32 7.79 15.79", "H 4.68 7.29 14.79", "H 5.99 6.67 16.84", "H 4.63 7.13 17.86", "H 6.14 9.04 15.98", "H 4.79 9.50 17.02", "H 7.47 8.36 18.01", "H 6.13 8.83 19.05", "H 6.29 11.20 18.22", "H 7.63 10.74 17.16", "H 7.65 10.52 20.24", "H 8.99 10.06 19.17", "H 9.11 12.43 18.32", "H 7.78 12.89 19.39", "H 9.18 12.26 21.39", "H 10.51 11.81 20.32", "H 9.25 14.61 20.48", "H 10.59 14.16 19.43", "H 11.45 15.31 21.48", "H 11.99 13.61 21.48", "H 10.64 14.11 22.52"]}, "run_times": ["rev-vdW-DF2 relaxation of a molecule in VASP, with the learned potential PET-MAD-S choosing the steps, 4 runs (73 atoms): 922 to 1,133 s each on 32 vCPUs (AMD EPYC, Intel Xeon).", "single points of a molecule in VASP, in rev-vdW-DF2, optB88-vdW, BEEF-vdW (73 atoms): 814 s on 32 vCPUs (AMD EPYC).", "single points of a molecule in VASP, in r²SCAN+rVV10 (73 atoms): 543 s on 32 vCPUs (AMD EPYC).", "rev-vdW-DF2 relaxation of a molecule in VASP, with the learned potential PET-MAD-S choosing the steps (10 atoms): 458 s on 8 vCPUs (AMD EPYC).", "single points of a molecule in VASP, in rev-vdW-DF2, optB88-vdW, BEEF-vdW (10 atoms): 708 s on 8 vCPUs (AMD EPYC).", "single points of a molecule in VASP, in r²SCAN+rVV10 (10 atoms): 599 s on 8 vCPUs (AMD EPYC).", "search over packings with the learned potential PET-MAD-S and D3, 3 runs (192 to 236 atoms): 1,951 to 2,763 s each on 32 vCPUs (AMD EPYC, Intel Xeon).", "rev-vdW-DF2 relaxation in VASP, with the learned potential PET-MAD-S choosing the steps, 20 runs (66 to 236 atoms): 646 to 33,523 s each on 32 vCPUs (AMD EPYC, Intel Xeon).", "single points in VASP, in rev-vdW-DF2, optB88-vdW, BEEF-vdW, 6 runs (66 to 236 atoms): 566 to 2,577 s each on 32 vCPUs (AMD EPYC, Intel Xeon).", "single points in VASP, in r²SCAN+rVV10, 6 runs (66 to 236 atoms): 1,140 to 4,172 s each on 32 vCPUs (AMD EPYC, Intel Xeon).", "single points in VASP, in rev-vdW-DF2, with spin, 3 runs (192 to 236 atoms): 1,256 to 2,216 s each on 32 vCPUs (AMD EPYC)."]}